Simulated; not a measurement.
{"material": "P6₃/mmc GaS(0001) on R3m MoS₂(0001)", "family": "junctions of semiconductors and insulators", "design": {"substrate": "MoS2 R3m", "film": "GaS", "fit": 1}, "method": "One abrupt interface between two stoichiometric slabs in vacuum, at 0 K, with the film strained to the substrate. Indices are on the axes of each space group's standard setting. Each crystal was relaxed beforehand in r²SCAN+rVV10 in VASP. The learned potential PET-MAD ranked its faces and endings, and with D3 chose the arrangement, and but for magnetic metals and some other magnets set the film's thinning and inner displacements and each slab's far face, which DFT holds as they are. r²SCAN+rVV10 in our DFT code (PAW, 480 eV, dipole correction) relaxed up to 6 Å on each side of the interface, and the same atoms of each slab alone, for up to three pairs of endings. The values are those of the pair with the highest work of separation less the cost of its two cuts, which is the potential's less what the bare slabs gain in DFT. Band edges are those of the unstrained bulk crystals in HSE06, plus any spin–orbit shift from r²SCAN in VASP, lined up by the atoms' potentials in each slab's middle, and followed to the interface along any field there.", "check_against_measurements": {"summary": "The valence offsets were compared with published measurements on 103 pairs, whatever face was measured, and the conduction offsets on 40, many of them derived from measured gaps. They were 0.91 and 0.93 eV off (root mean square). Half of the valence offsets were within 0.38 eV, but 19 missed by over 1 eV, and the worst by 3.9 eV. Sorted afterwards, those with a face that is said to be made neutral by a partly filled plane, or with a warning of a field, did no better than predicting no change, and those with a gap of over 6 eV were about 1.2 eV off. The work and the dipole are unchecked. About a fifth of the library was added after this comparison: most of its magnets, ordered alloys and semimetals, every crystal of over 24 atoms, and those with Pr, Nd or a noble gas.", "properties": {"valence offset": {"bar": "missed, with a mean error in a change of 0.92 eV, against a bar of 0.35 and 1.76 for predicting no change", "least_change_taken_as_resolved": "0.95 eV"}, "conduction offset": {"bar": "missed, with a mean error in a change of 0.70 eV, against a bar of 0.35 and 1.42 for predicting no change", "least_change_taken_as_resolved": "0.95 eV"}}}, "known_limit": "Our DFT code often warns that a k-mesh, which is shifted off Γ, lacks the crystal's symmetry. For 107 bulk crystals with that warning, the HSE06 gaps were within 0.1 eV of VASP's. Its effect on the slabs is untested.", "warnings": ["Nothing tests how far the two crystals would react in time, or whether this interface could be grown. Other faces, endings or oxygen contents can give very different values."], "substrate": {"formula": "MoS2", "space_group": "R3m", "lattice_lengths_A": [3.178, 3.178, 18.608], "face": "(0001)", "cells_in_the_ending": 1, "outer_planes_before_relaxing": "S, Mo at 1.6 Å", "on_the_relaxed_bare_face": "each element's outermost atom lies at a depth of 0.0 Å for S and 1.6 Å for Mo", "hse06_gap_eV": 1.41, "r2scan_rvv10_gap_without_spin_orbit_coupling_eV": 1.02, "spin_orbit_coupling_included": true, "bare_ionisation_energy_eV": 5.74, "bare_electron_affinity_eV": 4.33}, "film": {"formula": "GaS", "space_group": "P6_3/mmc", "lattice_lengths_A": [3.578, 3.578, 15.471], "face": "(0001)", "cells_in_the_ending": 1, "outer_planes_before_relaxing": "S, Ga at 1.1 Å", "on_the_relaxed_bare_face": "each element's outermost atom lies at a depth of 0.0 Å for S and 1.0 Å for Ga", "note": "The lattice lengths are the unstrained crystal's, and the bare levels the strained film's.", "hse06_gap_eV": 2.28, "r2scan_rvv10_gap_without_spin_orbit_coupling_eV": 1.82, "spin_orbit_coupling_included": true, "bare_ionisation_energy_eV": 6.09, "bare_electron_affinity_eV": 3.81}, "fit": "3 cells of GaS(0001) on 4 of MoS₂(0001), with [01-10] along [1-210], in 35.0 Å² and 84 atoms; the film is strained by +2.5% and +2.5% in the plane and −1.2% along its normal", "values": {"valence_offset_eV": -0.43, "conduction_offset_eV": 0.44, "work_of_separation_J_per_m2": 0.25, "shortest_distance_across_A": 3.47, "interface_dipole_eV": -0.07, "alignment": "straddling (type I), with the lower conduction edge in MoS₂ and the higher valence edge in MoS₂"}, "standard_errors": {}, "definitions": {"valence_offset_eV": "The film's valence edge less the substrate's.", "conduction_offset_eV": "The film's conduction edge less the substrate's.", "work_of_separation_J_per_m2": "The energy to part the interface into two relaxed slabs, with the film still strained.", "shortest_distance_across_A": "The shortest distance between an atom of the substrate and one of the film.", "interface_dipole_eV": "How far joining raises the film's levels against the substrate's, from where a common vacuum level puts them."}, "search": ["the learned potential PET-MAD, with D3's dispersion, relaxed 32 placings, and has a work of separation of 0.31 J/m² for this one", "MoS₂ ends, before relaxing and in one cell of its face, in S, Mo at 1.6 Å", "GaS ends, before relaxing and in one cell of its face, in S, Ga at 1.1 Å"], "other_endings": [], "bonding": "shortest distance across 3.47 Å (S–S, the film's atom first); contacts within 1.17 times their covalent radii and 0.7 Å of both atoms' shortest: none", "structure": {"cell_A": [[6.355, 0.0, 0.0], [-3.178, 5.504, 0.0], [0.0, 0.0, 60.48]], "symbols": "S Mo S S Mo S S Mo S S Mo S S Mo S S Mo S S Mo S S Mo S S Mo S S Mo S S Mo S S Mo S S Mo S S Mo S S Mo S S Mo S S Ga Ga S S Ga Ga S S Ga Ga S S Ga Ga S S Ga Ga S S Ga Ga S S Ga Ga S S Ga Ga S S Ga Ga S", "substrate_atoms": 48, "positions_from_the_learned_potential_A": [[1.59, 0.93, 7.89], [1.59, 2.76, 9.45], [1.59, 0.93, 11.0], [-0.0, 0.0, 14.04], [-0.0, 1.83, 15.59], [0.0, 0.0, 17.15], [-0.0, 1.83, 20.24], [1.59, 0.92, 21.79], [0.0, 1.83, 23.35], [1.59, 0.91, 26.38], [1.59, 2.74, 27.93], [1.59, 0.91, 29.49], [-0.0, 3.68, 7.89], [3.18, 0.01, 9.45], [-0.0, 3.68, 11.0], [4.77, 2.75, 14.04], [-1.59, 4.59, 15.59], [-1.59, 2.75, 17.15], [-1.59, 4.59, 20.24], [-0.0, 3.67, 21.79], [-1.59, 4.59, 23.35], [-0.0, 3.66, 26.38], [-0.0, 5.5, 27.93], [-0.0, 3.65, 29.48], [4.76, 0.93, 7.89], [-1.59, 2.76, 9.45], [4.76, 0.93, 11.0], [3.18, 0.0, 14.04], [3.18, 1.83, 15.59], [3.18, 0.0, 17.15], [3.18, 1.83, 20.24], [4.77, 0.92, 21.79], [3.18, 1.83, 23.35], [4.76, 0.91, 26.38], [4.76, 2.74, 27.93], [4.76, 0.91, 29.49], [3.18, 3.68, 7.89], [-0.0, 0.01, 9.45], [3.18, 3.68, 11.0], [1.59, 2.75, 14.04], [1.59, 4.59, 15.59], [1.59, 2.75, 17.15], [1.59, 4.59, 20.24], [3.18, 3.67, 21.79], [1.59, 4.59, 23.35], [3.18, 3.67, 26.38], [6.35, 0.0, 27.93], [3.18, 3.68, 29.48], [-0.06, 0.94, 52.59], [-1.12, 2.77, 51.54], [-1.12, 2.77, 49.09], [-0.06, 0.94, 48.06], [-1.12, 2.77, 44.93], [-0.06, 0.93, 43.9], [-0.06, 0.94, 41.46], [-1.12, 2.77, 40.42], [-0.06, 0.93, 37.29], [-1.12, 2.77, 36.26], [-1.12, 2.76, 33.81], [-0.06, 0.93, 32.77], [3.11, 2.77, 52.59], [2.05, 4.6, 51.54], [2.06, 4.61, 49.09], [3.11, 2.77, 48.06], [2.06, 4.6, 44.93], [3.11, 2.77, 43.9], [3.12, 2.77, 41.46], [2.06, 4.61, 40.42], [3.11, 2.77, 37.29], [2.06, 4.6, 36.26], [2.06, 4.6, 33.81], [3.11, 2.76, 32.78], [-0.06, 4.61, 52.59], [2.05, 0.93, 51.54], [2.06, 0.94, 49.09], [-0.06, 4.61, 48.06], [2.06, 0.93, 44.93], [-0.06, 4.6, 43.9], [-0.06, 4.61, 41.46], [2.06, 0.94, 40.42], [-0.06, 4.6, 37.29], [2.06, 0.93, 36.26], [2.05, 0.93, 33.82], [-0.07, 4.61, 32.78]], "relaxed_positions_A": [[1.59, 0.93, 7.89], [1.59, 2.76, 9.45], [1.59, 0.93, 11.0], [0.0, 0.0, 14.04], [0.0, 1.83, 15.59], [0.0, 0.0, 17.15], [0.0, 1.83, 20.24], [1.59, 0.92, 21.79], [0.0, 1.83, 23.35], [1.59, 0.91, 26.38], [1.59, 2.75, 27.93], [1.59, 0.91, 29.49], [-0.0, 3.68, 7.89], [3.18, 0.01, 9.45], [-0.0, 3.68, 11.0], [4.77, 2.75, 14.04], [-1.59, 4.59, 15.59], [-1.59, 2.75, 17.15], [-1.59, 4.59, 20.24], [0.0, 3.67, 21.79], [-1.59, 4.59, 23.35], [-0.0, 3.66, 26.38], [-0.0, 5.5, 27.94], [0.0, 3.66, 29.48], [4.76, 0.93, 7.89], [-1.59, 2.76, 9.45], [4.76, 0.93, 11.0], [3.18, 0.0, 14.04], [3.18, 1.83, 15.59], [3.18, 0.0, 17.15], [3.18, 1.83, 20.24], [4.77, 0.92, 21.79], [3.18, 1.83, 23.35], [4.76, 0.91, 26.38], [4.76, 2.75, 27.93], [4.76, 0.91, 29.49], [3.18, 3.68, 7.89], [-0.0, 0.01, 9.45], [3.18, 3.68, 11.0], [1.59, 2.75, 14.04], [1.59, 4.59, 15.59], [1.59, 2.75, 17.15], [1.59, 4.59, 20.24], [3.18, 3.67, 21.79], [1.59, 4.59, 23.35], [3.18, 3.67, 26.38], [6.35, 0.0, 27.94], [3.18, 3.68, 29.48], [-0.06, 0.93, 52.61], [-1.12, 2.77, 51.56], [-1.12, 2.77, 49.11], [-0.06, 0.94, 48.08], [-1.12, 2.77, 44.95], [-0.06, 0.93, 43.92], [-0.06, 0.94, 41.48], [-1.12, 2.77, 40.44], [-0.06, 0.93, 37.31], [-1.12, 2.77, 36.28], [-1.12, 2.77, 33.84], [-0.06, 0.93, 32.81], [3.11, 2.77, 52.61], [2.05, 4.6, 51.56], [2.06, 4.6, 49.11], [3.11, 2.77, 48.08], [2.06, 4.6, 44.95], [3.11, 2.77, 43.92], [3.12, 2.77, 41.48], [2.06, 4.61, 40.44], [3.11, 2.77, 37.31], [2.06, 4.6, 36.28], [2.06, 4.61, 33.84], [3.11, 2.76, 32.82], [-0.06, 4.6, 52.61], [2.05, 0.93, 51.56], [2.06, 0.94, 49.11], [-0.06, 4.6, 48.08], [2.06, 0.93, 44.95], [-0.06, 4.6, 43.92], [-0.06, 4.6, 41.48], [2.06, 0.94, 40.44], [-0.06, 4.6, 37.31], [2.05, 0.93, 36.29], [2.05, 0.93, 33.85], [-0.07, 4.61, 32.82]], "largest_force_eV_per_A": 0.018}, "run_times": ["structure search with the learned potential PET-MAD and D3 (84 atoms): 115 s on 16 vCPUs (AMD EPYC).", "r²SCAN+rVV10 potentials and edges of a bulk crystal in our DFT code, 2 runs (3 to 8 atoms): 5 to 9 s each on 16 vCPUs (AMD EPYC).", "HSE06 band edges of a bulk crystal in our DFT code, 2 runs (3 to 8 atoms): 5 to 17 s each on 16 vCPUs (AMD EPYC).", "r²SCAN+rVV10 relaxation of a slab in our DFT code, 3 runs (36 to 84 atoms): 34 to 128 s each on 16 vCPUs (AMD EPYC).", "r²SCAN+rVV10 single point of a slab in our DFT code, 3 runs (36 to 84 atoms): 14 to 53 s each on 16 vCPUs (AMD EPYC)."]}